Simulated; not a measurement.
{"series": "Ordered monolayers: R–PO(OH)₂ → RPO₃H* + ½ H₂; bare ZrN(100); 3.82 molecules per nm²", "what_changes": "the tail", "about": "These values are gathered from the members' own records, and the series may have further members that aren't given here. A pair of members is compared in the methods that have both. The methods disagree on it if two put it in opposite orders, each by more than any stated margin, and it's otherwise too close to tell if one is within that margin. Signs are counted likewise. A percentage is null where the mean size is within the margin. Agreement between methods doesn't show that they're right.", "quantities": [{"quantity": "the energy of the equation, per molecule, in eV", "methods_and_checks": ["Plane-wave PAW DFT in VASP 6.6.1, at 0 K with no vibrations. rev-vdW-DF2 relaxed the structures, and r²SCAN+rVV10, optB88-vdW and BEEF-vdW are single points on those. This slab is thin: with four more planes, one layer's change of work function went from 0.13 to 0.28 eV, and the energy moved by at most 0.05 eV (4%). These calculations missed our marks against measured monolayers, as their changes of work function are off by 69 to 87%, mostly too negative, and their energies are unchecked. A second, harder search of 55 random layers found a packing over 0.1 eV lower for 3 of them, by up to 0.3 eV (16%). It moved their changes of work function, which depend strongly on the packing, by about 0.14 eV (12%) on average, and by up to 1.6 eV."], "members": [{"member": "R = butyl", "rev-vdW-DF2": -4.11, "r²SCAN+rVV10": -4.44, "optB88-vdW": -4.47, "BEEF-vdW": -3.7}, {"member": "R = phenyl", "rev-vdW-DF2": -4.16, "r²SCAN+rVV10": -4.51, "optB88-vdW": -4.53, "BEEF-vdW": -3.78}, {"member": "R = octyl", "rev-vdW-DF2": -4.43, "r²SCAN+rVV10": -4.76, "optB88-vdW": -4.93, "BEEF-vdW": -3.98}, {"member": "R = 1H,1H,2H,2H-perfluorodecyl", "rev-vdW-DF2": -4.44, "r²SCAN+rVV10": -4.96, "optB88-vdW": -5.17, "BEEF-vdW": -4.32}, {"member": "R = dodecyl", "rev-vdW-DF2": -4.79, "r²SCAN+rVV10": -5.13, "optB88-vdW": -5.44, "BEEF-vdW": -4.3}, {"member": "R = octadecyl", "rev-vdW-DF2": -5.32, "r²SCAN+rVV10": -5.69, "optB88-vdW": -6.19, "BEEF-vdW": -4.7}], "agreement": {"margin": 0.1, "all methods": {"on_each_member's_sign": {"agree": 6, "disagree": 0}, "on_each_pair's_order": {"agree": 12, "disagree": 0, "too_close_to_tell": 3}}, "r²SCAN+rVV10 against rev-vdW-DF2": {"on_each_member's_sign": {"agree": 6, "disagree": 0}, "on_each_pair's_order": {"agree": 13, "disagree": 0, "too_close_to_tell": 2}, "mean_difference": -0.373, "mean_absolute_difference_as_percent_of_the_mean_size": 8.2, "mean_absolute_difference_in_changes_between_members_as_percent_of_their_mean_size": 13.6}, "optB88-vdW against rev-vdW-DF2": {"on_each_member's_sign": {"agree": 6, "disagree": 0}, "on_each_pair's_order": {"agree": 13, "disagree": 0, "too_close_to_tell": 2}, "mean_difference": -0.58, "mean_absolute_difference_as_percent_of_the_mean_size": 12.8, "mean_absolute_difference_in_changes_between_members_as_percent_of_their_mean_size": 47.5}, "BEEF-vdW against rev-vdW-DF2": {"on_each_member's_sign": {"agree": 6, "disagree": 0}, "on_each_pair's_order": {"agree": 12, "disagree": 0, "too_close_to_tell": 3}, "mean_difference": 0.412, "mean_absolute_difference_as_percent_of_the_mean_size": 9.1, "mean_absolute_difference_in_changes_between_members_as_percent_of_their_mean_size": 36.1}}}, {"quantity": "the change of work function, in eV", "methods_and_checks": ["Plane-wave PAW DFT in VASP 6.6.1, at 0 K with no vibrations. rev-vdW-DF2 relaxed the structures, and r²SCAN+rVV10, optB88-vdW and BEEF-vdW are single points on those. This slab is thin: with four more planes, one layer's change of work function went from 0.13 to 0.28 eV, and the energy moved by at most 0.05 eV (4%). These calculations missed our marks against measured monolayers, as their changes of work function are off by 69 to 87%, mostly too negative, and their energies are unchecked. A second, harder search of 55 random layers found a packing over 0.1 eV lower for 3 of them, by up to 0.3 eV (16%). It moved their changes of work function, which depend strongly on the packing, by about 0.14 eV (12%) on average, and by up to 1.6 eV."], "members": [{"member": "R = butyl", "rev-vdW-DF2": 0.18, "r²SCAN+rVV10": 0.32, "optB88-vdW": 0.23, "BEEF-vdW": 0.26}, {"member": "R = phenyl", "rev-vdW-DF2": -0.02, "r²SCAN+rVV10": 0.11, "optB88-vdW": 0.03, "BEEF-vdW": 0.08}, {"member": "R = octyl", "rev-vdW-DF2": 0.26, "r²SCAN+rVV10": 0.39, "optB88-vdW": 0.3, "BEEF-vdW": 0.34}, {"member": "R = 1H,1H,2H,2H-perfluorodecyl", "rev-vdW-DF2": 2.19, "r²SCAN+rVV10": 2.35, "optB88-vdW": 2.27, "BEEF-vdW": 2.32}, {"member": "R = dodecyl", "rev-vdW-DF2": 0.24, "r²SCAN+rVV10": 0.37, "optB88-vdW": 0.29, "BEEF-vdW": 0.32}, {"member": "R = octadecyl", "rev-vdW-DF2": 0.24, "r²SCAN+rVV10": 0.37, "optB88-vdW": 0.29, "BEEF-vdW": 0.32}], "agreement": {"margin": 0.3, "all methods": {"on_each_member's_sign": {"agree": 1, "disagree": 0, "too_close_to_tell": 5}, "on_each_pair's_order": {"agree": 5, "disagree": 0, "too_close_to_tell": 10}}, "r²SCAN+rVV10 against rev-vdW-DF2": {"on_each_member's_sign": {"agree": 1, "disagree": 0, "too_close_to_tell": 5}, "on_each_pair's_order": {"agree": 5, "disagree": 0, "too_close_to_tell": 10}, "mean_difference": 0.137, "mean_absolute_difference_as_percent_of_the_mean_size": 26.2, "mean_absolute_difference_in_changes_between_members_as_percent_of_their_mean_size": 1.6}, "optB88-vdW against rev-vdW-DF2": {"on_each_member's_sign": {"agree": 1, "disagree": 0, "too_close_to_tell": 5}, "on_each_pair's_order": {"agree": 5, "disagree": 0, "too_close_to_tell": 10}, "mean_difference": 0.0533, "mean_absolute_difference_as_percent_of_the_mean_size": 10.2, "mean_absolute_difference_in_changes_between_members_as_percent_of_their_mean_size": 1.8}, "BEEF-vdW against rev-vdW-DF2": {"on_each_member's_sign": {"agree": 1, "disagree": 0, "too_close_to_tell": 5}, "on_each_pair's_order": {"agree": 5, "disagree": 0, "too_close_to_tell": 10}, "mean_difference": 0.0917, "mean_absolute_difference_as_percent_of_the_mean_size": 17.6, "mean_absolute_difference_in_changes_between_members_as_percent_of_their_mean_size": 2.7}}}]}